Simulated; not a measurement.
{"reaction": "PtCl2(CO)2 + AlH3 → PtHCl(CO)2 + AlH2Cl", "what": "Exchange of ligands in the gas: Cl on Pt changes places with H on the Al of AlH3.", "about": "One reaction of two uncharged molecules in the gas. The first is a precursor for atomic layer or chemical vapour deposition, a fragment of one or the product of its earlier exchanges, and the other a co-reactant, etchant, by-product or radical that it may meet. Such reactions run where doses overlap, and are only analogues of those on a surface. The reaction was listed by rule, so the same pair may react faster in another way, and its molecules may never have been made. Each is taken as a monomer, though some, such as BH3 and many of Al's, dimerise. Formulas show which atoms are joined, and no multiple bonds.", "method": {"program": "PySCF 2.15.1, in Gaussian basis sets with density fitting. Elements beyond Kr have scalar-relativistic core potentials, and lighter ones no relativity.", "search": "The learned potential OrbMol-v2 searched each molecule's shapes, conformers and spins. It sought the path from random guesses with the bonds half made, and by drawing the free molecules together, and followed each saddle down on both sides. Isomers of one complex are taken to interconvert freely.", "structures": "The lowest few forms of each molecule and the lowest path's saddles were relaxed in ωB97X-D3(BJ), in def2-TZVP with def2-SVP on C and H. So were that path's intermediates, and the reactants' complex and the deepest one where the potential binds them by over 34 kJ/mol, in one whole spin. That functional also gave the harmonic vibrations (by finite differences), the dipoles, the Mayer bond orders and the Hirshfeld charges, whose free atoms are spherical, spin-restricted Hartree–Fock ones.", "energies": "Single points on those structures in def2-TZVPD, with no counterpoise correction. ωB97M-V is the main method, and each molecule has the spin that is lowest in it. Open shells are unrestricted, and so is a singlet saddle, pair's complex or molecule with a partly filled d shell, where ωB97X-D3(BJ) finds that lower. Those states were tested for stability only in that functional, from which the others start. The d⁰ molecules of Cr, Ru and Os were tested too, unless a doubt says otherwise, but are taken as open shells only where all four functionals prefer that by 8 kJ/mol or more, since exact exchange favours it. Other singlet molecules are restricted and untested. r²SCAN has no exact exchange, and usually puts barriers too low. Spin–orbit coupling is left out, but for the levels of free O, OH and halogen atoms, which are from separate first-order PBE0 runs in our DFT code.", "CCSD(T)": "On restricted Hartree–Fock orbitals with a frozen core, in def2-TZVPP, plus MP2's change on going to def2-QZVPP. It isn't extrapolated to a complete basis. Transition metals' outer s and p shells, and the d shells of Ga to Br and In to I, are correlated in these valence bases with no counterpoise correction, which overbinds their saddles and complexes (by up to 26 kJ/mol, or 39%, in a few tests in MP2).", "thermal_terms": "Ideal gases at 1 bar, of rigid rotors with unscaled harmonic vibrations, each in one conformer. The entropy of modes under about 100 cm⁻¹ is damped by Grimme's formula. All the methods share these terms.", "rates": "Transition-state theory from the free reactants over each saddle, with Eckart's tunnelling. That is in series with their meeting, as hard spheres 5 Å across, and with the products' parting, by detailed balance with such a meeting (or for a single product, with its falling apart at kT/h). They're forward rates, in the limit of high pressure, with any complex in a steady state. An error of 10 kJ/mol changes one eightfold at 300 °C. The shared entropies' error can be tenfold too, and isn't in the spread."}, "known_errors": ["Against measurements on small molecules, ωB97M-V missed three of our five marks. Its reaction enthalpies are off by 7 kJ/mol on average (8%) in 27 cases with no transition metal, which passed, and by 20 (24%) in 14 with one, which missed. Its 16 rates of abstraction are off threefold on average, which passed. Its 12 other rates are off twentyfold, and their changes between like cases by 106%, which missed. The worst are its only two of transition metals: Ti(NMe2)4 with NH3 is ten million times too slow, for no known reason, and Fe(CO)4 with H2, which changes spin, 20,000 times too fast. Its 20 activation energies are off by 7 kJ/mol (42%), which missed. In that order CCSD(T), which lacks that Ti case, is off by 6%, 16%, elevenfold, eightfold and 21%. Four more cases have no calculated rate. Nearly all the rates are of silanes and germanes, and none is of Mo, W, Ru, Rh or Ir, nor of an exchange between centres, a silylation, an addition to an oxo or a transfer of O.", "In 47 random cases with a rate, most of them small, a separate search from other random starts gave one over ten times higher in 1 (2%), by 300,000 times, and over ten times lower in 2.", "DFT refines only the potential's lowest saddle for a stage, unless that fails. "], "molecules": {"PtCl2(CO)2": {"spin": "singlet", "reacting_bonds": ["Pt–Cl 2.28 Å, order 0.81"], "charges_e": ["Pt +0.33"], "dipole_D": 5.68, "symmetry_number": 2}, "AlH3": {"spin": "singlet", "reacting_bonds": ["Al–H 1.59 Å, order 0.95"], "charges_e": ["Al +0.49"], "dipole_D": 0.0, "symmetry_number": 6}, "PtHCl(CO)2": {"spin": "singlet", "reacting_bonds": ["Pt–H 1.58 Å, order 0.85"], "charges_e": ["Pt +0.22"], "dipole_D": 4.23, "symmetry_number": 1}, "AlH2Cl": {"spin": "singlet", "reacting_bonds": ["Al–Cl 2.10 Å, order 1.18"], "charges_e": ["Al +0.52"], "dipole_D": 1.3, "symmetry_number": 2}}, "reaction_enthalpy_at_298_K_kJ_mol": {"ωB97M-V": -144.9, "PW6B95-D3(BJ)": -138.5, "PBE0-D3(BJ)": -137.9, "r²SCAN-D4": -136.9, "CCSD(T)": -142.8, "range": "8.0 kJ/mol, 6% of their mean size", "signs": "agree"}, "of_which_zero_point_kJ_mol": 6.8, "reaction_entropy_at_298_K_J_mol_K": 27.5, "ωB97M-V_reaction_free_energy_at_1_bar_kJ_mol": {"100 °C": -155.3, "200 °C": -158.1, "300 °C": -160.9, "400 °C": -163.7}, "paths": [{"whole_spin": "singlet", "tries": 64, "path": "The lowest found. A lower one may exist.", "stages": [{"no_barrier": "On the potential the free reactants can fall together into the products' complex with no barrier. ωB97X-D3(BJ) single points at 21 places on that approach, from +1 to -338 kJ/mol over those molecules in their lowest spins, show none over 4 kJ/mol, though one between two of them wouldn't show, and that functional and basis tend to bind more than ωB97M-V does."}], "lowest_complexes_found": [{"what": "the products' complex", "enthalpy_over_the_free_reactants_at_298_K_kJ_mol": {"ωB97M-V": -180.1, "PW6B95-D3(BJ)": -175.6, "PBE0-D3(BJ)": -174.6, "r²SCAN-D4": -173.6, "range": "6.5 kJ/mol, 4% of their mean size", "signs": "agree"}, "entropy_at_298_K_J_mol_K": -127.1, "parting": ["Pt–Cl 3.40 Å, order 0.05", "Al–H 2.71 Å, order 0.05"], "forming": ["Pt–H 1.57 Å, order 0.81", "Al–Cl 2.14 Å, order 1.03"], "other_bonds_between_the_two": ["Pt–Al 2.69 Å, order 0.36"], "charge_on_the_first_reactants_atoms_e": 0.04}]}], "rates": {"no_saddle": "The methods enter only by the reaction's free energy, so their agreement says nothing of the rate's error.", "°C": [100, 200, 300, 400], "log10_rate_constant_cm3_per_molecule_and_s": {"hard spheres": [-9.4, -9.3, -9.3, -9.2]}, "ωB97M-V_log10_chance_per_collision": [0.0, 0.0, 0.0, 0.0], "ωB97M-V_limited_at_300_°C_by": "the reactants' meeting, so this is only a ceiling, and the need to line up can make the real rate far lower"}, "run_times": ["search over shapes, conformers and spins, with the learned potential OrbMol-v2, 4 runs (4 to 7 atoms): 13 to 25 s each on 4 vCPUs (AMD EPYC, Intel Xeon).", "ωB97X-D3(BJ) relaxations and vibrations, and single points in four functionals, in PySCF, 2 runs (7 atoms): 1,586 to 2,332 s each on 16 vCPUs (AMD EPYC).", "ωB97X-D3(BJ) relaxations and vibrations, and single points in four functionals, in PySCF, 2 runs (4 atoms): 15 to 25 s each on 4 vCPUs (AMD EPYC).", "search for a reaction's path, with the learned potential OrbMol-v2 (11 atoms): 234 s on 16 vCPUs (AMD EPYC).", "ωB97X-D3(BJ) single points along a path, in PySCF (11 atoms): 660 s on 8 vCPUs (AMD EPYC).", "ωB97X-D3(BJ) relaxation of a complex, in PySCF (11 atoms): 672 s on 8 vCPUs (AMD EPYC).", "ωB97X-D3(BJ) relaxation of a complex, its vibrations, and single points in four functionals, in PySCF (11 atoms): 1,296 s on 8 vCPUs (Intel Xeon).", "CCSD(T) in a triple-zeta basis, and MP2 in that and a quadruple-zeta one, in PySCF (7 atoms): 822 s on 16 vCPUs (AMD EPYC).", "CCSD(T) in a triple-zeta basis, and MP2 in that and a quadruple-zeta one, in PySCF, 2 runs (4 atoms): 7 to 17 s each on 4 vCPUs (AMD EPYC).", "CCSD(T) in a triple-zeta basis, and MP2 in that and a quadruple-zeta one, in PySCF (7 atoms): 434 s on 8 vCPUs (AMD EPYC)."]}